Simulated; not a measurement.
{"formula": "Sr3AgPtO6", "space_group": "R-3c", "property": "a calculation that gave no result", "of": {"calculation": "the phonons' Boltzmann equation", "settings": {"functional": "r2SCAN", "temperature": 300, "grain": 100}}, "method": {"name": "the phonons' Boltzmann equation, for the crystal as relaxed in r²SCAN", "program": "dft"}, "notes": ["The remaining notes are on the crystal's structure and ground state.", "Without a U, r²SCAN can turn an insulating oxide or halide with moments into a metal.", "r²SCAN can give a metal moments that are too large, or that the real one lacks, and can choose the wrong order."], "caution": "The crystal's structure or ground state is in some doubt; see the notes after the results.", "structure": {"cell": {"a": 9.561, "c": 11.875}, "sites": [["Ag", "6a", 0, 0, 0.25], ["Sr", "18e", 0.3589, 0, 0.25], ["Pt", "6b", 0, 0, 0], ["O", "36f", 0.0213, 0.1794, 0.3998]], "relaxed_in": "r²SCAN", "starting_structure": "a guess, made by putting other elements into another crystal's structure, and relaxing or resizing it with learned potentials"}, "ground_state": {"method": "r²SCAN", "program": "dft", "energy_above_hull_meV_per_atom": 0, "magnetic_order": "antiferromagnetic", "kind_of_order_is_decided_in_this_method": false}, "notes_on_the_results": {"notes": ["The conductivity isn't settled, since in 2 of the first 2 pairs of displaced supercells the electrons settled with other magnetic moments than the crystal's at rest. The supercells have other k-points and another smearing than the ground state, which can change a metal's moments too.", "The remaining notes are on the crystal's structure and ground state.", "The magnetic order is undecided, since the lowest states are too close to rank with confidence.", "The ground state's Fermi level lies about 0.3 eV below a gap of about 2.5 eV, with 4 holes between them for every 44 atoms.", "Spin–orbit coupling takes the ground state's density of states at the Fermi level from 0.34 to 0.44 per eV per atom.", "The moments vanish in a run with spin–orbit coupling, so the magnetic order that is given may exist only without it."]}, "run_times": {"this_calculation": ["Drawing of randomly displaced supercells: 3 s on 4 vCPUs (AMD EPYC).", "r²SCAN single point, 4 runs (spin-polarised): from 14 min to 29 min (both of those: 220 atoms, 2×2×2 k-mesh) on 16 vCPUs (AMD EPYC), summing to 76 min.", "Together these used 20 vCPU-hours."]}}